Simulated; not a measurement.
{"series": "Adsorption of SiF4 on bare oxides", "what_changes": "the oxide", "about": "These values are gathered from the members' own records, and the series may have further members that aren't given here. A pair of members is compared in the methods that have both. The methods disagree on it if two put it in opposite orders, each by more than any stated margin, and it's otherwise too close to tell if one is within that margin. Signs are counted likewise. A percentage is null where the mean size is within the margin. Agreement between methods doesn't show that they're right.", "quantities": [{"quantity": "adsorption energy, in eV", "methods_and_checks": ["Plane-wave PAW DFT, with one adsorbate in a periodic slab's cell. A learned potential proposed the poses, r²SCAN+rVV10 relaxed the best, and the other functionals took its lowest structure, which they relaxed again on metals and left as it was elsewhere, so another form may be lower in them. Each value is for the lowest structure found in which the adsorbate stays whole, counted from the clean slab and the free adsorbate, and is negative for binding. A member that reacted in every start, or in effect in its lowest structure, is missing. Reactions weren't searched for and no barrier was calculated, so a member with no remark on a lower product may be only metastable too. Members can also differ in their cell, as each one's coverage shows, and unlike surfaces in their slab's thickness and in how fully they're ended."], "members": [{"member": "bare MgO(100)", "note": "0.7 per nm²; Si bonded to the surface's O at 1.64 Å; its class is unchecked against measurements", "r²SCAN+rVV10": -1.94, "rev-vdW-DF2": -1.49, "RPBE-D3": -1.35, "HSE06-D3": -2.0, "ωB97M-V": -1.87}, {"member": "bare α-Al₂O₃(0001)", "note": "0.7 per nm²; Si bonded to the surface's O at 1.66 Å, with 1 Si–F bond much stretched, with 1 Al–O bond of the slab opened; its class is unchecked against measurements; its own record has a doubt", "r²SCAN+rVV10": -2.3, "rev-vdW-DF2": -2.01, "RPBE-D3": -1.83, "HSE06-D3": -2.2, "ωB97M-V": -2.25}, {"member": "bare α-quartz SiO₂(0001), closed by siloxane bridges", "note": "0.7 per nm²; no bond to the surface; its class is unchecked against measurements", "r²SCAN+rVV10": -0.28, "rev-vdW-DF2": -0.2, "RPBE-D3": -0.21, "HSE06-D3": -0.27, "ωB97M-V": -0.27}, {"member": "bare anatase TiO₂(101)", "note": "0.9 per nm²; F bonded to the surface's Ti at 2.10 Å; the search also met a lower product of a reaction, at -1.29 eV in r²SCAN+rVV10; its class is unchecked against measurements", "r²SCAN+rVV10": -0.81, "rev-vdW-DF2": -0.48, "RPBE-D3": -0.21, "HSE06-D3": -0.69, "ωB97M-V": -0.75}, {"member": "bare Cu₂O(111)", "note": "0.8 per nm²; Si bonded to the surface's O at 1.69 Å; counted from a metastable form of the clean slab; its class is unchecked against measurements; its own record has a doubt", "r²SCAN+rVV10": -0.92, "rev-vdW-DF2": -0.61, "RPBE-D3": -0.53, "HSE06-D3": -1.08, "ωB97M-V": -1.33}, {"member": "bare wurtzite ZnO(10-10)", "note": "0.7 per nm²; Si bonded to the surface's O at 1.68 Å; its class is unchecked against measurements", "r²SCAN+rVV10": -1.9, "rev-vdW-DF2": -1.5, "RPBE-D3": -1.46, "HSE06-D3": -1.91, "ωB97M-V": -1.99}, {"member": "bare β-Ga₂O₃(010)", "note": "0.7 per nm²; Si bonded to the surface's O at 1.85 Å; counted from a metastable form of the clean slab; the search also met a lower product of a reaction, at -2.64 eV in r²SCAN+rVV10; its class is unchecked against measurements", "r²SCAN+rVV10": -2.26, "rev-vdW-DF2": -1.68, "RPBE-D3": -1.26, "HSE06-D3": -2.15, "ωB97M-V": -2.25}, {"member": "bare bixbyite Y₂O₃(111)", "note": "0.5 per nm²; F bonded to the surface's Y at 2.28 Å; the search also met a lower product of a reaction, at -3.06 eV in r²SCAN+rVV10; its class is unchecked against measurements", "r²SCAN+rVV10": -2.46, "rev-vdW-DF2": -2.06, "RPBE-D3": -1.67, "HSE06-D3": -2.49, "ωB97M-V": -2.52}, {"member": "bare monoclinic ZrO₂(-111)", "note": "0.8 per nm²; Si bonded to the surface's O at 1.64 Å; the search also met a lower product of a reaction, at -2.36 eV in r²SCAN+rVV10; its class is unchecked against measurements", "r²SCAN+rVV10": -2.0, "rev-vdW-DF2": -1.58, "RPBE-D3": -1.22, "HSE06-D3": -1.97, "ωB97M-V": -2.09}, {"member": "bare bixbyite In₂O₃(111)", "note": "0.6 per nm²; Si bonded to the surface's O at 1.68 Å; the search also met a lower product of a reaction, at -1.95 eV in r²SCAN+rVV10; its class is unchecked against measurements", "r²SCAN+rVV10": -1.58, "rev-vdW-DF2": -1.04, "RPBE-D3": -0.71, "HSE06-D3": -1.54, "ωB97M-V": -1.66}, {"member": "bare rutile SnO₂(110)", "note": "0.8 per nm²; Si bonded to the surface's O at 1.83 Å; the search also met a lower product of a reaction, at -2.25 eV in r²SCAN+rVV10; its class is unchecked against measurements", "r²SCAN+rVV10": -0.98, "rev-vdW-DF2": -0.6, "RPBE-D3": -0.32, "HSE06-D3": -0.9, "ωB97M-V": -1.0}, {"member": "bare hexagonal La₂O₃(0001)", "note": "0.8 per nm²; Si bonded to the surface's O at 1.65 Å; its class is unchecked against measurements", "r²SCAN+rVV10": -1.97, "rev-vdW-DF2": -1.59, "RPBE-D3": -1.23, "HSE06-D3": -2.08, "ωB97M-V": -1.98}, {"member": "bare monoclinic HfO₂(-111)", "note": "0.8 per nm²; Si bonded to the surface's O at 1.64 Å; the search also met a lower product of a reaction, at -2.41 eV in r²SCAN+rVV10; its class is unchecked against measurements", "r²SCAN+rVV10": -2.07, "rev-vdW-DF2": -1.61, "RPBE-D3": -1.24, "HSE06-D3": -2.0, "ωB97M-V": -2.14}], "agreement": {"margin": 0.05, "all methods": {"on_each_member's_sign": {"agree": 13, "disagree": 0}, "on_each_pair's_order": {"agree": 59, "disagree": 13, "too_close_to_tell": 6}}, "rev-vdW-DF2 against r²SCAN+rVV10": {"on_each_member's_sign": {"agree": 13, "disagree": 0}, "on_each_pair's_order": {"agree": 70, "disagree": 0, "too_close_to_tell": 8}, "mean_difference": 0.386, "mean_absolute_difference_as_percent_of_the_mean_size": 23.4, "mean_absolute_difference_in_changes_between_members_as_percent_of_their_mean_size": 17.7}, "RPBE-D3 against r²SCAN+rVV10": {"on_each_member's_sign": {"agree": 13, "disagree": 0}, "on_each_pair's_order": {"agree": 59, "disagree": 9, "too_close_to_tell": 10}, "mean_difference": 0.633, "mean_absolute_difference_as_percent_of_the_mean_size": 38.3, "mean_absolute_difference_in_changes_between_members_as_percent_of_their_mean_size": 36.6}, "HSE06-D3 against r²SCAN+rVV10": {"on_each_member's_sign": {"agree": 13, "disagree": 0}, "on_each_pair's_order": {"agree": 69, "disagree": 2, "too_close_to_tell": 7}, "mean_difference": 0.0146, "mean_absolute_difference_as_percent_of_the_mean_size": 4.3, "mean_absolute_difference_in_changes_between_members_as_percent_of_their_mean_size": 13.1}, "ωB97M-V against r²SCAN+rVV10": {"on_each_member's_sign": {"agree": 13, "disagree": 0}, "on_each_pair's_order": {"agree": 71, "disagree": 1, "too_close_to_tell": 6}, "mean_difference": -0.0485, "mean_absolute_difference_as_percent_of_the_mean_size": 4.8, "mean_absolute_difference_in_changes_between_members_as_percent_of_their_mean_size": 15.5}}}]}